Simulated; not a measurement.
{"formula": "V2Al5", "space_group": "P4/mbm", "property": "Bader charges", "method": {"name": "r²SCAN, with Bader's analysis of the density", "program": "our DFT code", "known_error": "In our tests on over 100 crystals, our DFT code's and VASP's mean charges of an element differed by 0.01 e in the median, and by about 0.3 e at most, in perchlorates, where our DFT code's match a calculation with all the electrons."}, "notes": ["Sites are numbered by element in the order of the structure's list, and are given only where an element's atoms differ by 0.05 e or more.", "A Bader charge is not an oxidation state: in a salt it's usually smaller, and in an alloy it also counts how the atoms share the space.", "Our own script averages the atoms' charges, and gives any maximum of the density on a bond between two like atoms of a non-metal or metalloid to those atoms.", "Electrons between the atoms, as in an electride, count as an atom's unless the density has a maximum there.", "The remaining notes are on the crystal's structure and ground state.", "r²SCAN can give a metal moments that are too large, or that the real one lacks, and can choose the wrong order."], "values": {"mean_charges_e": {"V": 0.32, "Al": -0.13}, "charges_of_unlike_sites_e": {"Al1": -0.25, "Al2": -0.1}, "mean_basin_volumes_Å3": {"V": 13.5, "Al": 17.0}}, "structure": {"cell": {"a": 9.059, "c": 2.735}, "sites": [["V", "4g", 0.1792, 0.6792, 0], ["Al", "2c", 0, 0.5, 0.5], ["Al", "8j", 0.0603, 0.2041, 0.5]], "relaxed_in": "r²SCAN", "starting_structure": "a guess, made by putting other elements into another crystal's structure, and relaxing or resizing it with learned potentials"}, "ground_state": {"method": "r²SCAN", "program": "our DFT code", "energy_above_hull_meV_per_atom": 78, "magnetic_order": "antiferromagnetic"}, "run_times": {"this_property": ["Our DFT code, r²SCAN single point with Bader charges (28 atoms, 192 k-points, spin-polarised): 36 s on 16 vCPUs (AMD EPYC)."]}}